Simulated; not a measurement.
{"formula": "CsLu(SeO4)2", "space_group": "P-3", "property": "effective masses", "method": {"name": "r²SCAN without spin–orbit coupling or phonons, as the bare bands' conductivity masses, averaged over each edge's carriers at 300 K", "program": "The DFT code and BoltzTraP2 26.3.1", "known_error": "We have no test on bands as narrow as its holes', whose masses depend strongly on the functional, and whose real carriers often hop as small polarons, while in our tests the electrons' masses of 12 semiconductors were 8% off HSE06's."}, "notes": ["A carrier's mass is the harmonic mean over directions.", "The distance to the next band is the least at one k-point, among the states within 0.1 eV of the edge.", "r²SCAN puts lutetium's filled 4f level too high, so it may form the valence top here or mix into it, where a real crystal's doesn't.", "Coordinates of k are in the reciprocal axes of the conventional cell.", "The remaining notes are on the crystal's structure and ground state.", "The gap in r²SCAN is typically 20 to 30% too narrow, by our tests."], "caution": "Some of these results are doubtful; see the notes after them.", "structure": {"cell": {"a": 5.377, "c": 8.954}, "sites": [["Cs", "1a", 0, 0, 0], ["Lu", "1b", 0, 0, 0.5], ["Se", "2d", "1/3", "2/3", 0.2883], ["O", "2d", "1/3", "2/3", 0.1078], ["O", "6g", 0.0752, 0.3561, 0.352]], "relaxed_in": "r²SCAN", "starting_structure": "a guess, made by putting other elements into another crystal's structure, and relaxing or resizing it with learned potentials"}, "values": {"electron_mass_mₑ": 0.62, "electron_masses_by_direction_mₑ": {"in the ab plane": 0.58, "along c": 0.73}, "electron_density_of_states_mass_mₑ": 0.61, "effective_density_of_conduction_states_at_300_K_per_cm3": 1.2e+19, "conduction_bottom_at": "Γ", "distance_to_the_next_conduction_band_eV": 1.15, "hole_mass_mₑ": 12, "hole_masses_by_direction_mₑ": {"in the ab plane": 14, "along c": 8.4}, "hole_density_of_states_mass_mₑ": 21, "effective_density_of_valence_states_at_300_K_per_cm3": 2.4e+21, "valence_top_at": "near k = (0.34, 0.31, 0.12)", "distance_to_the_next_valence_band_eV": 0.0}, "ground_state": {"method": "r²SCAN", "program": "dft", "energy_above_hull_meV_per_atom": 0, "magnetic_order": "none"}, "notes_on_the_results": {"notes": ["HSE06 puts the valence top at A, so the holes' masses may differ from these."]}, "run_times": {"this_property": ["r²SCAN single point with band energies, 2 runs (12 atoms, 48 k-points): 10 s (bands at 1 k-point) and 21 s (bands at 52 k-points) on 4 vCPUs (Intel Xeon).", "r²SCAN single point with band energies, 4 runs (12 atoms, 48 k-points): from 5 s (bands at 89 k-points) to 61 s (bands at 320 k-points) on 16 vCPUs, summing to 98 s.", "BoltzTraP2, band interpolation and Boltzmann transport (12 atoms, 7 bands, 390 irreducible k-points): 7 s on 4 vCPUs (Intel Xeon).", "Together these used 29 vCPU-minutes."]}}